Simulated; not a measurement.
{"series": "Adsorption of Si2Cl6 on β-Ga₂O₃(010)", "what_changes": "how the surface is ended", "about": "These values are gathered from the members' own records, and the series may have further members that aren't given here. A pair of members is compared in the methods that have both. The methods disagree on it if two put it in opposite orders, each by more than any stated margin, and it's otherwise too close to tell if one is within that margin. Signs are counted likewise. A percentage is null where the mean size is within the margin. Agreement between methods doesn't show that they're right.", "quantities": [{"quantity": "adsorption energy, in eV", "methods_and_checks": ["Plane-wave PAW DFT, with one adsorbate in a periodic slab's cell. A learned potential proposed the poses, r²SCAN+rVV10 relaxed the best, and the other functionals took its lowest structure, which they relaxed again on metals and left as it was elsewhere, so another form may be lower in them. Each value is for the lowest structure found in which the adsorbate stays whole, counted from the clean slab and the free adsorbate, and is negative for binding. A member that reacted in every start, or in effect in its lowest structure, is missing. Reactions weren't searched for and no barrier was calculated, so a member with no remark on a lower product may be only metastable too. Members can also differ in their cell, as each one's coverage shows, and unlike surfaces in their slab's thickness and in how fully they're ended."], "members": [{"member": "bare β-Ga₂O₃(010)", "note": "0.7 per nm²; Si bonded to the surface's O at 1.67 Å, with 1 Si–Cl bond much stretched; counted from a metastable form of the clean slab; the search also met a lower product of a reaction, at -5.37 eV in r²SCAN+rVV10; its class is unchecked against measurements; its own record has a doubt", "r²SCAN+rVV10": -3.07, "rev-vdW-DF2": -2.56, "RPBE-D3": -1.93, "HSE06-D3": -3.25, "ωB97M-V": -3.23}, {"member": "fluorinated β-Ga₂O₃(010), with 2.9 terminal F and 8.7 bridging F per nm²", "note": "0.7 per nm²; Si bonded to the surface's F at 1.76 Å; counted from a metastable form of the clean slab; its class is unchecked against measurements", "r²SCAN+rVV10": -1.03, "rev-vdW-DF2": -0.75, "RPBE-D3": -0.4, "HSE06-D3": -0.99, "ωB97M-V": -0.98}, {"member": "hydroxylated β-Ga₂O₃(010), with 5.8 terminal OH and 5.8 bridging OH per nm²", "note": "0.7 per nm²; Si bonded to the surface's O at 1.62 Å, hydrogen-bonded, with 1 Si–Cl bond much stretched, with 1 O–H bond of the slab opened; counted from a metastable form of the clean slab; the search also met a lower product of a reaction, at -2.07 eV in r²SCAN+rVV10; its class is unchecked against measurements; its own record has a doubt", "r²SCAN+rVV10": -1.25, "rev-vdW-DF2": -0.99, "RPBE-D3": -0.83, "HSE06-D3": -1.37, "ωB97M-V": -1.28}], "agreement": {"margin": 0.05, "all methods": {"on_each_member's_sign": {"agree": 3, "disagree": 0}, "on_each_pair's_order": {"agree": 3, "disagree": 0}}, "rev-vdW-DF2 against r²SCAN+rVV10": {"on_each_member's_sign": {"agree": 3, "disagree": 0}, "on_each_pair's_order": {"agree": 3, "disagree": 0}, "mean_difference": 0.35, "mean_absolute_difference_as_percent_of_the_mean_size": 19.6, "mean_absolute_difference_in_changes_between_members_as_percent_of_their_mean_size": 12.3}, "RPBE-D3 against r²SCAN+rVV10": {"on_each_member's_sign": {"agree": 3, "disagree": 0}, "on_each_pair's_order": {"agree": 3, "disagree": 0}, "mean_difference": 0.73, "mean_absolute_difference_as_percent_of_the_mean_size": 40.9, "mean_absolute_difference_in_changes_between_members_as_percent_of_their_mean_size": 35.3}, "HSE06-D3 against r²SCAN+rVV10": {"on_each_member's_sign": {"agree": 3, "disagree": 0}, "on_each_pair's_order": {"agree": 3, "disagree": 0}, "mean_difference": -0.0867, "mean_absolute_difference_as_percent_of_the_mean_size": 6.4, "mean_absolute_difference_in_changes_between_members_as_percent_of_their_mean_size": 10.8}, "ωB97M-V against r²SCAN+rVV10": {"on_each_member's_sign": {"agree": 3, "disagree": 0}, "on_each_pair's_order": {"agree": 3, "disagree": 0}, "mean_difference": -0.0467, "mean_absolute_difference_as_percent_of_the_mean_size": 4.5, "mean_absolute_difference_in_changes_between_members_as_percent_of_their_mean_size": 10.3}}}]}